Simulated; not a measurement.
{"property": "nucleation of a metal on a surface: a small cluster, flat against heaped", "metal": "Bi", "atoms": 2, "substrate": "bare Ge(100), with buckled dimers (p(2×2))", "series": ["Bi clusters on bare Ge(100), with buckled dimers (p(2×2)), by the number of atoms", "Clusters of 2 atoms on bare Ge(100), with buckled dimers (p(2×2)), by the metal", "Clusters of 2 Bi atoms, by the substrate"], "slab": "The slab was cut from the bulk crystal, with 7 atomic layers and an H-capped back. The lowest 2 layers and their H are held. Its cell has 72 atoms. The p(2×2) buckling stands in for the real face's closely related c(4×2).", "method": "Plane-wave PAW DFT, with a dipole correction, a 2×2 k-mesh shifted off Γ and 0.03 eV of Gaussian smearing, from which the energies are extrapolated to none. r²SCAN+rVV10 (cutoff 510 eV) chose the structures. PBEsol (510 eV) and rev-vdW-DF2 (510 eV) relaxed those again wherever they give a value, with no wider search. All are on r²SCAN+rVV10's lattice. HSE06+D3(BJ) (510 eV) gives single points on r²SCAN+rVV10's structures. In the DFT code each final energy had a search for lower electronic states with collinear spins, which doesn't try every magnetic order. There is no spin–orbit, zero-point or thermal term, and no vibrations were calculated. The free atom is in each method's lowest state, which needn't be the real atom's.", "search": "The learned potentials PET-MAD-S v1.6.0 and PET-OMat-S v1.0.0 (with D3) and a third one relaxed 350 random, grown and altered starts, and any that split or came within 4.3 Å of its periodic image was dropped. r²SCAN+rVV10 at 450 eV on a 1×1 k-mesh shifted off Γ began to relax 8 of their low structures, and went on with 1, of which 1 had the full settings. A potential also chose some of the relaxations' steps, but every structure here ends on DFT's own forces (at most 0.06 eV/Å, or 0.08 in the other relaxed methods). In rev-vdW-DF2 the lone adatom is a lower one, at another site or spin than the one that is printed, from a separate search for its diffusion in the same cell. The clusters had no such search, so that is left out of the agreement on the binding's sign.", "definitions": "A cluster is heaped if an atom sits on top of others, or stands over 1.2 Å above one and clearly further from the slab, so an upright one counts. Any other is called flat, and can be tilted, puckered or even three-dimensional. Either may be a saddle. One under which a bond of the slab has parted counts apart, as reacted. Reactions, alloying and defects weren't searched for. But for their difference, the energies are of the lower of flat and heaped, and a positive binding is a gain.", "known_errors": "This method missed our own marks against measurements. In r²SCAN+rVV10, dimers' binding on metals had a median error of 47% (0.09 eV; always guessing the measured median gives 34%), too strong in 6 of 14, with the right sign in 10 of 11 changes over 0.1 eV. Lone atoms' binding, nearly all on metals, had a median error of 26% (0.53 eV; always guessing the measured median gives 15%), too strong in 21 of 26, with the right sign in 48 of 62 changes over 0.1 eV. Whether the flat cluster of six is the lower gave the observed wetting in 50 of 59 pairs, and wrongly said 'wets' in 9 and 'does not wet' in 0, while guessing that metals alone are wetted gets 50. No nitride, silica or passivated face was among these. A search of twice the effort from another seed, on 25 random pairs of this sort, ended over 0.1 eV lower for 8 of 129 structures and as much higher for 1 (by at most 1.2 eV, or 11% of that one's binding against free atoms). It found 6 forms that the first hadn't, and missed 3. With a denser mesh (and a metal one layer thicker) or a wider sheet, the binding per atom of 12 clusters of four against free atoms moved by at most 0.09 eV (2%). Heaped less flat moved by at most 0.11 eV (10% of its mean size), but for one case whose new search missed the lowest heap, by 2.0 eV.", "doubts": ["Some of these results are doubtful; see the notes after them."], "energies_eV": {"binding per atom, against lone adatoms": {"r²SCAN+rVV10": 0.65, "PBEsol": 0.64, "rev-vdW-DF2": 0.41, "HSE06+D3(BJ)": 0.65}, "binding of the last atom, against a lone adatom": {"r²SCAN+rVV10": 1.29, "PBEsol": 1.27, "rev-vdW-DF2": 0.81, "HSE06+D3(BJ)": 1.3}, "binding per atom, against free atoms": {"r²SCAN+rVV10": 2.99, "PBEsol": 3.26, "rev-vdW-DF2": 3.02, "HSE06+D3(BJ)": 3.14}}, "agreement_on_the_sign": {"binding per atom, against lone adatoms": "all 3 methods agree"}, "forms_not_found": {"heaped": "The potentials' search gave no heaped structure, so DFT tried none."}, "structures_in_r²SCAN+rVV10": {"surface_cell_ang": [[11.31, 0.0], [0.0, 11.31]], "flat": {"shape": "a line", "raised_atoms": 0, "distances_between_neighbours_ang": [3.01], "each_atom's_nearest_in_the_slab_ang": ["Ge 2.76, Ge 2.78", "Ge 2.76, Ge 2.78"], "heights_over_the_clean_slab's_highest_atom_but_H_ang": [1.93, 1.93], "largest_move_of_a_slab_atom_but_H_ang": 0.54, "bader_charge_e": 0.24, "atoms'_Hirshfeld_moments_muB": [0.0, 0.0], "moment_of_the_cell_muB": 0.0, "highest_filled_and_lowest_empty_level_on_the_mesh_from_the_vacuum_eV": [-4.67, -3.91], "binding_within_the_cluster_lifted_off_and_frozen_eV": 1.88, "binding_of_that_frozen_cluster_to_the_slab_eV": 4.11, "distance_to_its_periodic_image_ang": 9.4, "atoms_from_its_middle_ang": ["Bi -1.08 -1.05 0.00", "Bi 1.08 1.05 0.00"], "nearest_slab_atoms_ang": ["Ge 0.53 2.22 -2.43", "Ge -0.52 -2.22 -2.43", "Ge -2.32 -0.50 -2.43", "Ge 2.32 0.50 -2.43"]}}, "states_in_HSE06+D3(BJ)": {"flat": {"moment_of_the_cell_muB": 0.0, "highest_filled_and_lowest_empty_level_on_the_mesh_from_the_vacuum_eV": [-4.78, -3.7]}, "clean slab": {"band_edges_from_the_vacuum_on_a_2x2_mesh_through_Gamma_eV": [-5.05, -4.41]}}, "lone_adatom": {"binding_against_the_free_atom_eV": {"r²SCAN+rVV10": 2.35, "PBEsol": 2.62, "rev-vdW-DF2": 2.61, "HSE06+D3(BJ)": 2.49}, "in_r²SCAN+rVV10": {"each_atom's_nearest_in_the_slab_ang": ["Ge 2.74, Ge 2.77, Ge 2.80"], "heights_over_the_clean_slab's_highest_atom_but_H_ang": [0.8], "largest_move_of_a_slab_atom_but_H_ang": 0.56, "bader_charge_e": 0.19, "atoms'_Hirshfeld_moments_muB": [0.0], "moment_of_the_cell_muB": 1.0, "highest_filled_and_lowest_empty_level_on_the_mesh_from_the_vacuum_eV": [-4.75, -4.3]}}, "free_atom's_unpaired_electrons": {"r²SCAN+rVV10": 3.0, "PBEsol": 3.0, "rev-vdW-DF2": 3.0, "HSE06+D3(BJ)": 3.0}, "clean_slab_in_r²SCAN+rVV10": {"band_edges_from_the_vacuum_on_a_2x2_mesh_through_Gamma_eV": [-4.95, -4.65]}, "notes_on_the_results": {"doubts": ["Under the lone adatom, a slab atom over 4.5 Å away moved by 0.5 Å, so its energy may include a change of the surface itself.", "The lone adatom is only metastable. A separate search found one that stretches or opens a bond of the surface, and is more strongly bound by 0.22 eV in r²SCAN+rVV10 (9% of its binding)."]}, "run_times": ["relaxations with a learned potential, and not DFT, 5 runs (73 to 74 atoms): 1 to 9 s each on one shared H100.", "search for a cluster's structures on the learned potential PET-MAD-S v1.6.0, 2 runs (73 to 74 atoms): 109 to 215 s each on 8 vCPUs (Intel Xeon).", "search for a cluster's structures on the learned potential PET-OMat-S v1.0.0, 2 runs (73 to 74 atoms): 113 to 188 s each on 8 vCPUs (Intel Xeon).", "r²SCAN+rVV10 points of a first look at a cluster, in the DFT code, 10 runs (73 to 74 atoms): 11 to 16 s each on one H100.", "r²SCAN+rVV10 points of a first look at a cluster (first steps chosen on PET-MAD-S v1.6.0, corrected to them), in the DFT code, 4 runs (73 to 74 atoms): 18 to 28 s each on one H100.", "r²SCAN+rVV10 points of a first look at a cluster (first steps chosen on PET-OMat-S v1.0.0, corrected to them), in the DFT code, 3 runs (73 to 74 atoms): 17 to 22 s each on one H100.", "r²SCAN+rVV10 points that relax a cluster, with the search for lower states, in the DFT code (74 atoms): 19 s on one H100.", "PBEsol points that relax a cluster, with the search for lower states, in the DFT code (74 atoms): 21 s on one H100.", "rev-vdW-DF2 points that relax a cluster, with the search for lower states, in the DFT code (74 atoms): 25 s on one H100.", "HSE06+D3(BJ) single point of a cluster on its slab, with the search for lower states, in the DFT code, 2 runs (73 to 74 atoms): 51 s each on one H100.", "r²SCAN+rVV10 single points of a cluster lifted off its slab, with the search for lower states, in the DFT code (2 atoms): 11 s on one H100.", "r²SCAN+rVV10 relaxation of a clean slab (72 atoms): 172 s on 16 vCPUs (AMD EPYC).", "test of whether clusters break a slab's bonds, on the learned potential PET-MAD-S v1.6.0 (76 atoms): 135 s on 4 vCPUs (AMD EPYC).", "test of whether clusters break a slab's bonds, on the learned potential PET-OMat-S v1.0.0 (76 atoms): 62 s on 4 vCPUs (Intel Xeon).", "drawing of a cluster's random starts, 14 runs (73 to 78 atoms): 3 to 4 s each on 4 vCPUs (AMD EPYC).", "r²SCAN+rVV10 points that relax a cluster (first steps chosen on PET-MAD-S v1.6.0, corrected to them), in the DFT code (73 atoms): 34 s on one H100.", "r²SCAN+rVV10 points that relax a cluster (first steps chosen on PET-OMat-S v1.0.0, corrected to them), in the DFT code (73 atoms): 23 s on one H100.", "r²SCAN+rVV10 points that relax a cluster, with the search for lower states (first steps chosen on PET-MAD-S v1.6.0, corrected to them), in the DFT code (73 atoms): 34 s on one H100.", "PBEsol relaxation of a clean slab, 2 runs (72 atoms): 30 to 645 s each on 16 vCPUs (AMD EPYC, Intel Xeon).", "PBEsol points that relax a cluster, with the search for lower states (first steps chosen on PET-MAD-S v1.6.0, corrected to them), in the DFT code (73 atoms): 32 s on one H100.", "rev-vdW-DF2 relaxation of a clean slab, 2 runs (72 atoms): 38 to 236 s each on 16 vCPUs (AMD EPYC).", "rev-vdW-DF2 points that relax a cluster, with the search for lower states (first steps chosen on PET-MAD-S v1.6.0, corrected to them), in the DFT code (73 atoms): 31 s on one H100.", "r²SCAN+rVV10 single point of a clean slab, with the search for lower states, in the DFT code (72 atoms): 139 s on 16 vCPUs (AMD EPYC).", "r²SCAN+rVV10 states of a free atom in the DFT code (1 atoms): 66 s on 8 vCPUs (AMD EPYC).", "r²SCAN+rVV10 single point of a clean slab, for its band edges, in the DFT code (72 atoms): 9 s on one H200.", "PBEsol single point of a clean slab, with the search for lower states, in the DFT code (72 atoms): 320 s on 16 vCPUs (Intel Xeon).", "PBEsol states of a free atom in the DFT code (1 atoms): 16 s on 8 vCPUs (AMD EPYC).", "rev-vdW-DF2 single point of a clean slab, with the search for lower states, in the DFT code (72 atoms): 114 s on 16 vCPUs (AMD EPYC).", "rev-vdW-DF2 states of a free atom in the DFT code (1 atoms): 38 s on 8 vCPUs (AMD EPYC).", "HSE06+D3(BJ) single point of a clean slab, with the search for lower states, in the DFT code (72 atoms): 42 s on one H200.", "HSE06+D3(BJ) states of a free atom in the DFT code (1 atoms): 33 s on 8 vCPUs (AMD EPYC).", "HSE06+D3(BJ) single point of a clean slab, for its band edges, in the DFT code (72 atoms): 19 s on one H200."]}